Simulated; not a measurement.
{"series": "Local modes of P on a site of Si paired with another defect, in zircon, ZrSiO₄", "what_changes": "the partner, with the pair's charge", "about": "These values are gathered from the members' own records, and the series may have further members that aren't given here. A pair of members is compared in the methods that have both. The methods disagree on it if two put it in opposite orders, each by more than any stated margin, and it's otherwise too close to tell if one is within that margin. Signs are counted likewise. A percentage is null where the mean size is within the margin. Agreement between methods doesn't show that they're right.", "quantities": [{"quantity": "the harmonic wavenumber of the highest local vibrational mode of the defect's light atoms and their neighbours, in cm⁻¹", "methods_and_checks": ["Plane-wave PAW DFT in VASP, by finite displacements, in cells of 64 to 224 sites. Each method relaxes the defect itself, on one fixed lattice. A mode counts as local only outside the host's phonon bands, so a defect with none may still vibrate faster than one whose mode lies in a gap between them. Another method's value is for the mode that is highest in r²SCAN, though it may not be that method's own highest. It's r²SCAN's value times their ratio, which may be from a smaller cell or fewer k-points. A small v is a vacancy. For modes of heavier atoms, r²SCAN passed a check against 45 measured lines in semiconductors, with none in an oxide. It found no mode for one. Its harmonic values of the rest were 2.0% off on average and 9% at worst, and its changes between defects in one host were 8% off, with the right sign in 269 of the 270 that were over 3%. HSE06 was about 2% off, and PBEsol and RPBE 3 to 4% too low."], "members": [{"member": "P_Si–v_Si(-3)", "note": "In r²SCAN it lies 3% above the host's phonon bands, but so near them that the longest longitudinal optical waves, which the cell lacks, may reach it. The light atom with the largest share is P (30%), which is nearest to O at 1.53 Å and O at 1.53 Å.", "r²SCAN": 1138.0, "HSE06": 1148.0, "PBEsol": 1114.0, "RPBE": 1119.0}, {"member": "P_Si–v_Si(0)", "note": "In r²SCAN it lies 11% above the host's phonon bands. The light atom with the largest share is O (50%), which is nearest to O at 1.31 Å and Zr at 2.17 Å.", "r²SCAN": 1229.0, "HSE06": 1331.0, "PBEsol": 1219.0, "RPBE": 1183.0}, {"member": "P_Si–v_Zr(-1)", "note": "In r²SCAN it lies 7% above the host's phonon bands. The light atom with the largest share is P (31%), which is nearest to O at 1.50 Å and O at 1.52 Å.", "r²SCAN": 1183.0, "HSE06": 1190.0, "PBEsol": 1157.0, "RPBE": 1160.0}, {"member": "P_Si–v_Zr(-3)", "note": "In r²SCAN it lies 8% above the host's phonon bands. The light atom with the largest share is P (37%), which is nearest to O at 1.50 Å and O at 1.50 Å.", "r²SCAN": 1196.0, "HSE06": 1204.0, "PBEsol": 1170.0, "RPBE": 1176.0}, {"member": "N_O–P_Si(+1)", "note": "In r²SCAN it lies 2% above the host's phonon bands, but so near them that the longest longitudinal optical waves, which the cell lacks, may reach it. The light atom with the largest share is P (28%), which is nearest to O at 1.54 Å and O at 1.54 Å.", "r²SCAN": 1124.0, "HSE06": 1139.0, "PBEsol": 1089.0, "RPBE": 1100.0}, {"member": "F_O–P_Si(0)", "note": "In r²SCAN it lies in the gap between the host's phonon bands, from 676 to 869 cm⁻¹. It's mostly a motion of the atoms about the light ones.", "r²SCAN": 832.0, "HSE06": 830.0, "PBEsol": 815.0, "RPBE": 825.0}, {"member": "Al_Si–P_Si(0)", "note": "In r²SCAN it lies 3% above the host's phonon bands, but so near them that the longest longitudinal optical waves, which the cell lacks, may reach it. The light atom with the largest share is P (30%), which is nearest to O at 1.54 Å and O at 1.54 Å.", "r²SCAN": 1132.0, "HSE06": 1141.0, "PBEsol": 1107.0, "RPBE": 1114.0}, {"member": "P_Si–P_Si(0)", "note": "In r²SCAN it lies 2% above the host's phonon bands, but so near them that the longest longitudinal optical waves, which the cell lacks, may reach it. The light atom with the largest share is P (26%), which is nearest to O at 1.53 Å and O at 1.53 Å. Its form may be metastable in r²SCAN.", "r²SCAN": 1124.0, "HSE06": 1134.0, "PBEsol": 1099.0, "RPBE": 1107.0}, {"member": "P_Si–Y_Zr(0)", "note": "In r²SCAN it lies 2% above the host's phonon bands, but so near them that the longest longitudinal optical waves, which the cell lacks, may reach it. The light atom with the largest share is P (28%), which is nearest to O at 1.53 Å and O at 1.53 Å.", "r²SCAN": 1129.0, "HSE06": 1138.0, "PBEsol": 1105.0, "RPBE": 1112.0}, {"member": "La_Zr–P_Si(-2)", "note": "In r²SCAN no such mode was found."}, {"member": "La_Zr–P_Si(0)", "note": "In r²SCAN it lies 2% above the host's phonon bands, but so near them that the longest longitudinal optical waves, which the cell lacks, may reach it. The light atom with the largest share is P (26%), which is nearest to O at 1.52 Å and O at 1.52 Å.", "r²SCAN": 1130.0, "HSE06": 1139.0, "PBEsol": 1105.0, "RPBE": 1112.0}], "agreement": {"margin": 10.0, "all methods": {"on_each_member's_sign": {"agree": 10, "disagree": 0}, "on_each_pair's_order": {"agree": 30, "disagree": 0, "too_close_to_tell": 15}}, "HSE06 against r²SCAN": {"on_each_member's_sign": {"agree": 10, "disagree": 0}, "on_each_pair's_order": {"agree": 31, "disagree": 0, "too_close_to_tell": 14}, "mean_difference": 17.7, "mean_absolute_difference_as_percent_of_the_mean_size": 1.6, "mean_absolute_difference_in_changes_between_members_as_percent_of_their_mean_size": 22.8}, "PBEsol against r²SCAN": {"on_each_member's_sign": {"agree": 10, "disagree": 0}, "on_each_pair's_order": {"agree": 32, "disagree": 0, "too_close_to_tell": 13}, "mean_difference": -23.7, "mean_absolute_difference_as_percent_of_the_mean_size": 2.1, "mean_absolute_difference_in_changes_between_members_as_percent_of_their_mean_size": 6.8}, "RPBE against r²SCAN": {"on_each_member's_sign": {"agree": 10, "disagree": 0}, "on_each_pair's_order": {"agree": 31, "disagree": 0, "too_close_to_tell": 14}, "mean_difference": -20.9, "mean_absolute_difference_as_percent_of_the_mean_size": 1.9, "mean_absolute_difference_in_changes_between_members_as_percent_of_their_mean_size": 9.9}}}]}